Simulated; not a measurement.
{"title": "P dissolved in fcc Co, between its sites and at its vacancies", "series": ["Light impurities in fcc Co, at vacancies", "Light impurities in fcc Co, between the sites", "P in elemental metals, at vacancies", "P in elemental metals, between the sites"], "method": "Plane-wave PAW DFT in VASP 6.6.1, in a neutral periodic cell of the ideal crystal, of fixed size, with no spin–orbit coupling. The crystal is treated as wholly ferromagnetic, even above its Curie point, and RPBE leads since r²SCAN overstates such metals' magnetism. No other magnetic order was tried. The learned potentials PET-OMat-S 1.0 and PET-MAD-S 1.6 proposed structures and shaped the optimiser's steps, and give none of the values. RPBE relaxed them with quicker settings: a coarse 2×2×2 k-mesh, a smearing of 0.2 eV, a cutoff of 400 eV, and softer PAW datasets, some with fewer semicore shells. Those also gave the guest's force constants, by central differences with the host held still. Its final energies are single points at 500 eV, with the recommended or harder datasets, on a 6×6×6 mesh in the coarse mesh's density (Harris's energy), extrapolated from a smearing of 0.1 eV to none. For those each structure was given any symmetry that it had within 0.1 Å, and stretched to those datasets' lattice, which was relaxed at 800 eV. r²SCAN and PBEsol gave single points at those structures on the coarse mesh, stretched to each one's own lattice, and take RPBE's correction for the mesh and its force constants. Each relaxed its own gases and elements.", "search": "Each potential relaxed the guest from starts all over the crystal and within 2.8 Å of each vacancy, and shook the lowest forms. RPBE screened the unlike low ones by single points, and relaxed the likeliest. A lower form can be missed, and the guest meets no other defect or guest. Twenty random cases were searched again, harder and from another seed but with the same potentials. They gave no lower interstitial, and one trap that was 0.04 eV lower. ", "definitions": "A solution energy is that of putting one guest atom in the crystal, in the lowest form found, and is positive where that costs energy. It's static unless it has the zero-point energies, of the guest and the gas alone. At a vacancy the guest may take the empty site or lie beside it, and the removed atom joins the host. A binding energy is that gained when an interstitial guest meets a vacancy that is already there. A solubility is the guests per host atom in equilibrium with 1 bar of each named gas, for an ideal gas and guests that don't meet. Above about −2 it only says how far the guest's activity must fall for the solution to be dilute, and any compound that the guest forms with the host would cap it. Values at a temperature count the guest's own harmonic vibrations and its equivalent places, but not the host's vibrations, expansion, melting or changes of phase, which can be worth a decade or two. A relaxation volume is the defect's swelling of the crystal at a fixed shape: the rise in the cell's pressure times its volume, over the bulk modulus for an even scaling of the perfect crystal. A free crystal's can differ much where the crystal is anisotropic or its atoms shift under pressure, and a small one even in sign. The strain energy is roughly what the even swelling would release, and hasn't been taken off.", "known_errors": "We found no sound measurement for this sort of guest and host, so these values are unchecked. In tests, a still finer mesh moved solution and binding energies by up to 0.07 eV (6%) in eight cases, harder datasets at 600 eV by up to 0.04 eV (1%) in six, and a self-consistent density moved five solution energies by up to 0.03 eV (1%). Seventeen metals' vacancies were within 3% of a second program's. The fine mesh's own correction can be 0.6 eV (20 to 60%), so the other methods, which borrow it, aren't wholly independent. The cell's size wasn't tested. Relaxation volumes come from the coarse mesh, and were up to 12% off for five interstitials, and probably about 20% for copper's vacancy, though one doubtful test gave 50%.", "host": {"name": "fcc Co", "structure": "face-centred cubic", "space_group": "Fm-3m (225)", "RPBE lattice constants, Å": [3.554, 3.554, 3.554], "RPBE bulk modulus, under a uniform stretch with no relaxation, GPa": 189, "supercell": "108 sites, about 10 Å or more from their images", "moment, μB per atom": {"RPBE": 1.71, "r²SCAN": 1.88, "PBEsol": 1.6}}, "forms": {"as an interstitial": {"solution energy, eV": {"from P₂ gas": {"static": {"RPBE": 0.67, "r²SCAN": 1.73, "PBEsol": 0.12}, "with zero-point energies": {"RPBE": 0.73, "r²SCAN": 1.79, "PBEsol": 0.17}}, "from PH₃, leaving H₂": {"static": {"RPBE": 1.48, "r²SCAN": 2.71, "PBEsol": 1.19}, "with zero-point energies": {"RPBE": 1.33, "r²SCAN": 2.54, "PBEsol": 1.03}}}, "agreement": "RPBE, r²SCAN and PBEsol put the static solution energy from P₂ gas from 0.12 to 1.73 eV, a spread of 240% of RPBE's value.", "log₁₀ of the solubility in this form": {"under P₂": {"100 °C": {"RPBE": -14.0, "r²SCAN": -28.2, "PBEsol": -6.3}, "400 °C": {"RPBE": -9.6, "r²SCAN": -17.5, "PBEsol": -5.3}, "800 °C": {"RPBE": -7.5, "r²SCAN": -12.4, "PBEsol": -4.8}}, "under PH₃ and H₂": {"100 °C": {"RPBE": -18.2, "r²SCAN": -34.5, "PBEsol": -14.0}, "400 °C": {"RPBE": -9.5, "r²SCAN": -18.5, "PBEsol": -7.1}, "800 °C": {"RPBE": -5.3, "r²SCAN": -11.0, "PBEsol": -3.8}}}, "RPBE's lowest form": {"form": "The guest lies 1.78 Å from the nearest site, which is one of Co.", "guest's nearest atoms' distances, Å": {"Co": [2.07, 2.07, 2.07, 2.07, 2.07, 2.07]}, "guest's Bader charge, e": -0.27, "guest's Bader volume, Å³": 11.5, "guest's moment, μB": -0.04, "change in the cell's moment, μB": -4.3, "quanta of the guest's vibrations, meV": [53, 53, 53], "relaxation volume, Å³": 16.0, "strain energy of the fixed cell, eV": 0.12, "atoms around the guest (x y z from it, Å)": "Co 0.00 0.00 -2.07; Co 0.00 0.00 2.07; Co -2.07 0.00 0.00; Co 2.07 0.00 0.00; Co 0.00 -2.07 0.00; Co 0.00 2.07 0.00; Co -1.80 -1.80 -1.80; Co -1.80 1.80 -1.80; Co 1.80 -1.80 -1.80; Co 1.80 1.80 -1.80; Co -1.80 -1.80 1.80; Co -1.80 1.80 1.80; Co 1.80 -1.80 1.80; Co 1.80 1.80 1.80"}, "other low forms": [{"static energy over that form, eV": {"RPBE": 0.03, "r²SCAN": 0.02, "PBEsol": -0.03}, "in RPBE": {"form": "The guest lies 1.32 Å from the nearest site, which is one of Co. Site with no atom of its own within 0.7 Å: Co (1.3 Å from the guest). An atom of Co (2.0 Å from the guest) lies off the sites, or shares one.", "guest's nearest atoms' distances, Å": {"Co": [2.03, 2.1, 2.1, 2.1, 2.1, 2.28]}, "guest's Bader charge, e": -0.29, "guest's Bader volume, Å³": 11.7, "guest's moment, μB": -0.04, "change in the cell's moment, μB": -4.2, "quanta of the guest's vibrations, meV": [48, 48, 51], "relaxation volume, Å³": 15.5, "strain energy of the fixed cell, eV": 0.12, "atoms around the guest (x y z from it, Å)": "Co 0.00 0.00 2.03; Co 2.03 0.00 -0.53; Co 0.00 -2.03 -0.53; Co 0.00 2.03 -0.53; Co -2.03 0.00 -0.53; Co 0.00 0.00 -2.28; Co 1.76 -1.76 1.34; Co 1.76 1.76 1.34; Co -1.76 -1.76 1.34; Co -1.76 1.76 1.34; Co 1.81 -1.81 -2.26; Co 1.81 1.81 -2.26; Co -1.81 -1.81 -2.26; Co -1.81 1.81 -2.26"}}]}, "at a vacancy": {"lone vacancy's formation energy, eV": {"RPBE": 1.7, "r²SCAN": 1.73, "PBEsol": 2.01}, "solution energy, with the making of the vacancy, eV": {"from P₂ gas": {"static": {"RPBE": -1.1, "r²SCAN": -1.08, "PBEsol": -2.34}, "with zero-point energies": {"RPBE": -1.1, "r²SCAN": -1.07, "PBEsol": -2.33}}, "from PH₃, leaving H₂": {"static": {"RPBE": -0.3, "r²SCAN": -0.1, "PBEsol": -1.27}, "with zero-point energies": {"RPBE": -0.5, "r²SCAN": -0.31, "PBEsol": -1.47}}}, "binding energy, eV": {"static": {"RPBE": 3.48, "r²SCAN": 4.54, "PBEsol": 4.47}, "with zero-point energies": {"RPBE": 3.53, "r²SCAN": 4.59, "PBEsol": 4.51}}, "agreement": "RPBE, r²SCAN and PBEsol put the static binding energy from 3.48 to 4.54 eV, a spread of 30% of RPBE's value.", "log₁₀ of the vacancies per host atom that would trap half of the guests": {"100 °C": {"RPBE": -47.7, "r²SCAN": -62.0, "PBEsol": -60.9}, "400 °C": {"RPBE": -26.6, "r²SCAN": -34.5, "PBEsol": -33.9}, "800 °C": {"RPBE": -16.8, "r²SCAN": -21.8, "PBEsol": -21.4}}, "log₁₀ of the solubility in this form, with vacancies in equilibrium": {"under P₂": {"100 °C": {"RPBE": 10.7, "r²SCAN": 10.4, "PBEsol": 27.4}, "400 °C": {"RPBE": 4.3, "r²SCAN": 4.1, "PBEsol": 13.5}, "800 °C": {"RPBE": 1.3, "r²SCAN": 1.2, "PBEsol": 7.1}}, "under PH₃ and H₂": {"100 °C": {"RPBE": 6.6, "r²SCAN": 4.1, "PBEsol": 19.7}, "400 °C": {"RPBE": 4.4, "r²SCAN": 3.0, "PBEsol": 11.6}, "800 °C": {"RPBE": 3.5, "r²SCAN": 2.6, "PBEsol": 8.0}}}, "in RPBE": {"form": "The guest is on a site of Co, 0.0 Å from its centre.", "guest's nearest atoms' distances, Å": {"Co": [2.52, 2.52, 2.52, 2.52, 2.52, 2.52, 2.52, 2.52, 2.52, 2.52, 2.52, 2.52]}, "guest's Bader charge, e": -0.55, "guest's Bader volume, Å³": 14.1, "guest's moment, μB": 0.0, "change in the cell's moment, μB": -3.8, "quanta of the guest's vibrations, meV": [20, 20, 20], "relaxation volume, Å³": -2.7, "strain energy of the fixed cell, eV": 0.0, "atoms around the guest (x y z from it, Å)": "Co -1.78 -1.78 0.00; Co -1.78 1.78 0.00; Co 1.78 -1.78 0.00; Co 1.78 1.78 0.00; Co 0.00 -1.78 -1.78; Co 0.00 1.78 -1.78; Co -1.78 0.00 -1.78; Co 1.78 0.00 -1.78; Co 0.00 -1.78 1.78; Co 0.00 1.78 1.78; Co -1.78 0.00 1.78; Co 1.78 0.00 1.78"}}}, "run_times": ["a perfect crystal, relaxed in r²SCAN in VASP, 2 runs (1 to 2 atoms): 142 to 189 s each on 32 vCPUs (AMD EPYC, Intel Xeon).", "a perfect crystal, relaxed in PBEsol in VASP, 2 runs (1 to 2 atoms): 55 to 140 s each on 32 vCPUs (AMD EPYC).", "a perfect crystal, relaxed in RPBE in VASP, 3 runs (1 to 2 atoms): 42 to 172 s each on 32 vCPUs (AMD EPYC).", "a reference gas, relaxed in r²SCAN in VASP, with its vibrations, 3 runs (2 to 4 atoms): 186 to 377 s each on 16 vCPUs (AMD EPYC).", "a reference gas, relaxed in PBEsol in VASP, with its vibrations, 3 runs (2 to 4 atoms): 65 to 195 s each on 16 vCPUs (AMD EPYC, Intel Xeon).", "a reference gas, relaxed in RPBE in VASP, with its vibrations, 3 runs (2 to 4 atoms): 90 to 153 s each on 16 vCPUs (AMD EPYC).", "single points in RPBE in VASP, with Bader charges by critic2, and RPBE's levels on the fine mesh, 7 runs (107 to 109 atoms): 2,041 to 5,159 s each on 32 vCPUs (AMD EPYC).", "a r²SCAN single point in VASP, on the coarse mesh, 7 runs (107 to 109 atoms): 3,300 to 5,587 s each on 16 vCPUs (AMD EPYC, Intel Xeon).", "a PBEsol single point in VASP, on the coarse mesh, 7 runs (107 to 109 atoms): 1,908 to 3,745 s each on 16 vCPUs (AMD EPYC, Intel Xeon).", "a search for forms and paths with the learned potential PET-OMat-S 1.0, which only proposes structures (109 atoms): 362 s on 8 vCPUs (Intel Xeon).", "a search for forms and paths with the learned potential PET-MAD-S 1.6, which only proposes structures (109 atoms): 423 s on 8 vCPUs (AMD EPYC).", "the choice of the next runs, with any further paths from the learned potential PET-OMat-S 1.0, 5 runs: 2 to 3 s each on 4 vCPUs (AMD EPYC, Intel Xeon).", "a RPBE single point in VASP, to screen a proposed structure, 11 runs (109 atoms): 1,129 to 3,372 s each on 16 vCPUs (AMD EPYC, Intel Xeon).", "a RPBE relaxation in VASP, with the guest's force constants, 3 runs (108 to 109 atoms): 2,439 to 2,751 s each on 32 vCPUs (AMD EPYC).", "a RPBE search for a saddle in VASP, with the guest's force constants and a descent to its ends, 2 runs (109 atoms): 6,163 to 8,159 s each on 32 vCPUs (AMD EPYC).", "a search for single sites' forms with the learned potential PET-MAD-S 1.6, which only proposes structures (107 atoms): 238 s on 4 vCPUs (AMD EPYC).", "a search for single sites' forms with the learned potential PET-OMat-S 1.0, which only proposes structures (107 atoms): 130 s on 4 vCPUs (AMD EPYC).", "a RPBE relaxation in VASP (107 atoms): 1,380 s on 32 vCPUs (AMD EPYC).", "a search for the guest's forms at a vacancy with the learned potential PET-OMat-S 1.0, which only proposes structures (108 atoms): 140 s on 8 vCPUs (AMD EPYC).", "a search for the guest's forms at a vacancy with the learned potential PET-MAD-S 1.6, which only proposes structures (108 atoms): 170 s on 8 vCPUs (Intel Xeon)."]}